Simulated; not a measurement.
{"material": "amorphous Al₇₀Si₂₀Sc₁₀ oxide", "family": "silicate, aluminate and oxynitride glasses", "design": {"Al": 70, "Mg": 0, "Sr": 0, "La": 0, "Y": 0, "Sc": 10, "Ta": 0, "Ti": 0, "nitrogen": 0}, "nominal_atomic_percent": {"Al": 26.92, "Si": 7.69, "Sc": 3.85, "O": 61.54}, "method": "One small cell of this glass, which a learned potential quenched from the melt. r²SCAN in the DFT code relaxed the atoms without spin, in a cell whose volume the potential had set, and HSE06 was run on the result. A gap lies between a cell's highest filled and lowest empty levels at Γ, so tail and defect states count. The formation energy is from the elements' crystals and O₂ and N₂ molecules, with no correction. The quench is many orders of magnitude faster than any real melt's, and the glass has no hydrogen or pores, so a deposited film may be denser or lighter. This composition may crystallise or unmix when it is really melted.", "check_against_measurements": "None of these values has been checked against measurements.", "atoms_in_the_cell": {"Al": 21, "O": 48, "Sc": 3, "Si": 6}, "shows_crystalline_order": false, "formation_energy_ev_per_atom": -3.135, "r2scan_gap_ev": 4.572, "hse06_gap_ev": 5.715, "relaxation": {"converged": true, "steps": 15, "energy_change_ev": -0.066, "largest_force_left_ev_per_angstrom": 0.029}, "structure_from_the_learned_potential": {"cubic_cell_side_angstrom": 9.822, "positions_angstrom": {"Al": [[3.266, 0.824, 0.685], [7.493, 7.537, 4.721], [2.422, 5.179, 6.516], [0.179, 6.828, 7.764], [5.523, 9.331, 3.105], [8.162, 9.203, 0.324], [4.969, 8.05, 0.134], [2.557, 5.272, 2.813], [0.795, 1.179, 2.445], [4.723, 2.545, 3.109], [0.054, 8.239, 3.077], [3.188, 7.951, 3.068], [6.993, 7.834, 7.914], [5.01, 5.396, 4.578], [0.513, 1.522, 9.054], [4.47, 5.866, 7.988], [7.747, 0.914, 3.741], [8.507, 2.891, 6.3], [5.416, 0.609, 8.201], [7.442, 4.346, 3.559], [9.763, 5.478, 4.901]], "O": [[7.479, 3.248, 0.155], [2.563, 7.029, 6.38], [3.612, 1.74, 4.574], [4.198, 9.034, 4.289], [6.8, 7.906, 0.35], [7.498, 0.755, 1.164], [4.381, 9.691, 9.447], [1.626, 8.254, 4.139], [7.037, 9.657, 8.332], [2.024, 7.058, 1.922], [7.269, 3.539, 7.342], [4.565, 8.473, 1.909], [8.364, 6.827, 8.421], [5.722, 3.902, 3.743], [2.936, 4.87, 8.216], [5.469, 4.747, 9.026], [9.77, 2.049, 0.959], [3.647, 6.881, 9.647], [9.581, 2.048, 7.515], [4.142, 2.204, 1.419], [5.89, 1.196, 3.347], [9.501, 9.765, 9.05], [2.539, 4.828, 1.042], [4.993, 0.505, 6.536], [8.575, 4.155, 4.99], [3.845, 6.308, 3.551], [7.988, 2.613, 2.833], [6.613, 6.083, 4.487], [9.135, 7.06, 4.238], [3.29, 3.737, 3.401], [9.133, 8.067, 1.451], [0.521, 5.563, 6.587], [2.457, 9.735, 6.105], [0.927, 6.521, 9.338], [0.39, 8.344, 6.73], [8.108, 1.347, 5.458], [9.397, 0.155, 3.227], [2.166, 3.546, 5.912], [2.262, 1.8, 9.326], [5.309, 2.297, 8.674], [5.355, 7.388, 8.085], [7.568, 8.232, 6.302], [1.123, 2.245, 3.744], [7.988, 5.232, 2.159], [7.097, 8.897, 3.685], [4.37, 5.292, 6.219], [1.24, 5.133, 3.88], [2.122, 0.193, 1.853]], "Sc": [[3.542, 3.474, 9.552], [8.29, 6.411, 0.719], [8.728, 0.071, 7.011]], "Si": [[2.35, 2.912, 4.483], [6.451, 3.479, 8.701], [1.764, 8.287, 5.816], [8.122, 2.239, 1.249], [2.243, 6.347, 0.42], [3.865, 0.356, 5.443]]}}, "structure_relaxed_by_dft": {"cubic_cell_side_angstrom": 9.822, "positions_angstrom": {"Al": [[3.274, 0.869, 0.681], [7.535, 7.544, 4.657], [2.362, 5.139, 6.446], [0.141, 6.815, 7.807], [5.522, 9.338, 3.12], [8.112, 9.194, 0.281], [4.908, 8.062, 0.159], [2.565, 5.237, 2.902], [0.785, 1.208, 2.437], [4.738, 2.547, 3.106], [0.183, 8.173, 2.97], [3.19, 7.961, 3.118], [6.936, 7.815, 7.827], [5.051, 5.387, 4.5], [0.52, 1.532, 9.043], [4.503, 5.796, 7.824], [7.778, 0.873, 3.719], [8.524, 2.886, 6.28], [5.43, 0.609, 8.21], [7.499, 4.308, 3.511], [9.755, 5.509, 4.935]], "O": [[7.482, 3.264, 0.128], [2.564, 6.98, 6.4], [3.605, 1.668, 4.576], [4.25, 8.983, 4.352], [6.71, 7.905, 0.408], [7.481, 0.769, 1.115], [4.377, 9.713, 9.446], [1.676, 8.29, 4.196], [7.037, 9.603, 8.337], [1.842, 7.146, 2.028], [7.269, 3.534, 7.314], [4.504, 8.541, 1.937], [8.31, 6.871, 8.424], [5.765, 3.91, 3.662], [2.965, 4.889, 8.169], [5.473, 4.744, 8.971], [9.768, 2.061, 0.937], [3.534, 6.984, 9.79], [9.57, 2.033, 7.507], [4.129, 2.265, 1.418], [5.894, 1.198, 3.345], [9.488, 9.785, 9.032], [2.477, 4.895, 1.119], [5.048, 0.509, 6.536], [8.607, 4.148, 4.958], [3.884, 6.31, 3.462], [8.016, 2.581, 2.808], [6.642, 6.091, 4.468], [9.179, 7.062, 4.192], [3.321, 3.725, 3.493], [9.084, 8.058, 1.408], [0.463, 5.53, 6.645], [2.516, 9.691, 6.198], [0.869, 6.509, 9.39], [0.398, 8.323, 6.75], [8.137, 1.333, 5.441], [9.443, 0.116, 3.191], [2.158, 3.432, 5.981], [2.267, 1.866, 9.324], [5.315, 2.295, 8.677], [5.3, 7.347, 8.073], [7.563, 8.238, 6.249], [1.139, 2.29, 3.719], [8.09, 5.219, 2.158], [7.112, 8.905, 3.642], [4.363, 5.233, 6.108], [1.403, 5.226, 4.147], [2.095, 0.245, 1.807]], "Sc": [[3.514, 3.541, 9.549], [8.193, 6.433, 0.723], [8.745, 0.06, 7.018]], "Si": [[2.376, 2.849, 4.533], [6.45, 3.467, 8.67], [1.793, 8.267, 5.869], [8.122, 2.239, 1.213], [2.149, 6.429, 0.526], [3.897, 0.315, 5.481]]}}, "run_times": ["a learned potential's quench at 7 K/ps in LAMMPS, 4 melts to a run, 4 runs (398 to 400 atoms): 3,684 to 3,747 s each on 4 vCPUs (AMD EPYC).", "a learned potential's quench of 6 small cells in LAMMPS (78 atoms): 180 s on 4 vCPUs (AMD EPYC).", "r²SCAN relaxation, 6 runs (78 atoms): 26 to 85 s each on 16 vCPUs (Intel Xeon).", "r²SCAN single point, 6 runs (78 atoms): 11 to 19 s each on 16 vCPUs (Intel Xeon).", "HSE06 single point, 6 runs (78 atoms): 15 to 27 s each on 16 vCPUs (AMD EPYC, Intel Xeon)."]}